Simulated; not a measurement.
{"material": "Cmcm CaSO₄(010) on Fm-3m LaP(100)", "family": "junctions of semiconductors and insulators", "design": {"substrate": "LaP", "film": "CaSO4", "fit": 1}, "method": "One abrupt interface between two stoichiometric slabs in vacuum, at 0 K, with the film strained to the substrate. Indices are on the axes of each space group's standard setting. Each crystal was relaxed beforehand in r²SCAN+rVV10 in VASP. The learned potential PET-MAD ranked its faces and endings, and with D3 chose the arrangement, and but for magnetic metals and some other magnets set the film's thinning and inner displacements and each slab's far face, which DFT holds as they are. r²SCAN+rVV10 in our DFT code (PAW, 480 eV, dipole correction) relaxed up to 6 Å on each side of the interface, and the same atoms of each slab alone, for up to three pairs of endings. The values are those of the pair with the highest work of separation less the cost of its two cuts, which is the potential's less what the bare slabs gain in DFT. Band edges are those of the unstrained bulk crystals in HSE06, plus any spin–orbit shift from r²SCAN in VASP, lined up by the atoms' potentials in each slab's middle, and followed to the interface along any field there.", "check_against_measurements": {"summary": "The valence offsets were compared with published measurements on 103 pairs, whatever face was measured, and the conduction offsets on 40, many of them derived from measured gaps. They were 0.91 and 0.93 eV off (root mean square). Half of the valence offsets were within 0.38 eV, but 19 missed by over 1 eV, and the worst by 3.9 eV. Sorted afterwards, those with a face that is said to be made neutral by a partly filled plane, or with a warning of a field, did no better than predicting no change, and those with a gap of over 6 eV were about 1.2 eV off. The work and the dipole are unchecked. About a fifth of the library was added after this comparison: most of its magnets, ordered alloys and semimetals, every crystal of over 24 atoms, and those with Pr, Nd or a noble gas.", "properties": {"valence offset": {"bar": "missed, with a mean error in a change of 0.92 eV, against a bar of 0.35 and 1.76 for predicting no change", "least_change_taken_as_resolved": "0.95 eV"}, "conduction offset": {"bar": "missed, with a mean error in a change of 0.70 eV, against a bar of 0.35 and 1.42 for predicting no change", "least_change_taken_as_resolved": "0.95 eV"}}}, "known_limit": "Our DFT code often warns that a k-mesh, which is shifted off Γ, lacks the crystal's symmetry. For 107 bulk crystals with that warning, the HSE06 gaps were within 0.1 eV of VASP's. Its effect on the slabs is untested.", "warnings": ["Nothing tests how far the two crystals would react in time, or whether this interface could be grown. Other faces, endings or oxygen contents can give very different values."], "caution": "Some of these results are doubtful; see the notes after them.", "substrate": {"formula": "LaP", "space_group": "Fm-3m", "lattice_lengths_A": [6.05, 6.05, 6.05], "face": "(100)", "cells_in_the_ending": 1, "outer_planes_before_relaxing": "LaP, LaP at 3.0 Å", "on_the_relaxed_bare_face": "each element's outermost atom lies at a depth of 0.0 Å for P and 0.0 Å for La", "hse06_gap_eV": 0.07, "r2scan_rvv10_gap_without_spin_orbit_coupling_eV": 0.05, "spin_orbit_coupling_included": true, "bare_ionisation_energy_eV": 3.99, "bare_electron_affinity_eV": 3.91}, "film": {"formula": "CaSO4", "space_group": "Cmcm", "lattice_lengths_A": [6.945, 6.18, 6.971], "face": "(010)", "cells_in_the_ending": 1, "outer_planes_before_relaxing": "O₂, CaS at 0.9 Å, O₂ at 1.2 Å, O₂ at 1.8 Å", "on_the_relaxed_bare_face": "each element's outermost atom lies at a depth of 0.0 Å for O, 0.8 Å for S and 0.9 Å for Ca", "note": "The lattice lengths are the unstrained crystal's, and the bare levels the strained film's.", "hse06_gap_eV": 8.22, "r2scan_rvv10_gap_without_spin_orbit_coupling_eV": 6.95, "spin_orbit_coupling_included": false, "bare_ionisation_energy_eV": 8.59, "bare_electron_affinity_eV": 0.38}, "fit": "2 cells of CaSO₄(010) on 5 of LaP(100), with [101] along [01-3], in 91.5 Å² and 224 atoms; the film is strained by −2.6% and −3.0% in the plane and +2.0% along its normal", "values": {"valence_offset_eV": -5.11, "conduction_offset_eV": 3.03, "work_of_separation_J_per_m2": 0.32, "shortest_distance_across_A": 2.7, "interface_dipole_eV": -0.5, "alignment": "straddling (type I), with the lower conduction edge in LaP and the higher valence edge in LaP"}, "standard_errors": {}, "definitions": {"valence_offset_eV": "The film's valence edge less the substrate's.", "conduction_offset_eV": "The film's conduction edge less the substrate's.", "work_of_separation_J_per_m2": "The energy to part the interface into two relaxed slabs, with the film still strained.", "shortest_distance_across_A": "The shortest distance between an atom of the substrate and one of the film.", "interface_dipole_eV": "How far joining raises the film's levels against the substrate's, from where a common vacuum level puts them."}, "search": ["the learned potential PET-MAD, with D3's dispersion, relaxed 32 placings, and has a work of separation of 0.57 J/m² for this one", "LaP ends, before relaxing and in one cell of its face, in LaP, LaP at 3.0 Å", "CaSO₄ ends, before relaxing and in one cell of its face, in O₂, CaS at 0.9 Å, O₂ at 1.2 Å, O₂ at 1.8 Å"], "other_endings": [], "bonding": "shortest distance across 2.70 Å (O–La, the film's atom first); contacts within 1.17 times their covalent radii and 0.7 Å of both atoms' shortest: O–La 4.4 per nm² at 2.70–2.87 Å, Ca–P 1.1 per nm² at 3.10 Å, S–La 1.1 per nm² at 3.39 Å", "structure": {"cell_A": [[4.278, 8.556, 0.0], [-8.556, 4.278, 0.0], [0.0, 0.0, 56.0]], "symbols": "La P La P La P La P La P La P La P La P La P La P La P La P La P La P La P La P La P La P La P La P La P La P La P La P La P La P La P La P La P La P La P La P La P La P La P La P La P La P La P La P O O Ca S O O O O S Ca O O O O Ca S O O O O S Ca O O O O Ca S O O O O S Ca O O O O Ca S O O O O S Ca O O O O Ca S O O O O S Ca O O O O Ca S O O O O S Ca O O O O Ca S O O O O S Ca O O O O Ca S O O O O S Ca O O O O Ca S O O O O S Ca O O O O Ca S O O O O S Ca O O O O Ca S O O O O S Ca O O O O Ca S O O O O S Ca O O", "substrate_atoms": 80, "positions_from_the_learned_potential_A": [[-2.14, 6.43, 6.92], [-4.28, 4.29, 6.87], [-4.28, 4.29, 9.87], [-2.14, 6.42, 9.84], [-2.14, 6.42, 12.85], [-4.28, 4.28, 12.85], [-4.28, 4.28, 15.87], [-2.14, 6.42, 15.87], [-2.14, 6.42, 18.9], [-4.28, 4.28, 18.9], [-4.28, 4.28, 21.92], [-2.14, 6.42, 21.92], [-2.12, 6.43, 24.93], [-4.28, 4.29, 24.92], [-4.26, 4.38, 27.86], [-2.14, 6.46, 27.85], [-2.14, 10.71, 6.92], [-4.28, 8.56, 6.87], [-4.28, 8.56, 9.87], [-2.14, 10.7, 9.84], [-2.14, 10.69, 12.85], [-4.28, 8.56, 12.85], [-4.28, 8.56, 15.87], [-2.14, 10.69, 15.87], [-2.14, 10.69, 18.9], [-4.28, 8.56, 18.9], [-4.28, 8.56, 21.92], [-2.14, 10.69, 21.92], [-2.12, 10.68, 24.96], [-4.27, 8.55, 24.93], [-4.29, 8.51, 27.94], [-2.09, 10.73, 27.92], [-6.41, 6.43, 6.92], [-0.0, 0.01, 6.87], [0.0, 0.01, 9.87], [-6.42, 6.42, 9.84], [-6.42, 6.42, 12.85], [0.0, 0.0, 12.85], [0.0, 0.0, 15.87], [-6.42, 6.42, 15.87], [-6.42, 6.42, 18.9], [0.0, 0.0, 18.9], [0.0, 0.0, 21.92], [-6.42, 6.42, 21.92], [-6.43, 6.42, 24.89], [-4.29, 12.8, 24.93], [-4.24, 12.81, 27.91], [-6.53, 6.35, 27.68], [2.14, 6.43, 6.92], [-0.0, 4.29, 6.87], [0.0, 4.29, 9.87], [2.13, 6.42, 9.84], [2.14, 6.42, 12.85], [0.0, 4.28, 12.85], [0.0, 4.28, 15.87], [2.14, 6.42, 15.87], [2.14, 6.42, 18.9], [0.0, 4.28, 18.9], [0.0, 4.28, 21.92], [2.14, 6.42, 21.92], [2.13, 6.39, 24.96], [-0.02, 4.28, 24.91], [-0.07, 4.21, 27.96], [2.18, 6.28, 27.87], [-2.14, 2.15, 6.92], [-0.0, 8.56, 6.87], [0.0, 8.56, 9.87], [-2.14, 2.14, 9.84], [-2.14, 2.14, 12.85], [0.0, 8.56, 12.85], [0.0, 8.56, 15.87], [-2.14, 2.14, 15.87], [-2.14, 2.14, 18.9], [0.0, 8.56, 18.9], [0.0, 8.56, 21.92], [-2.14, 2.14, 21.92], [-2.14, 2.13, 24.92], [0.01, 8.55, 24.95], [0.05, 8.57, 28.03], [-2.1, 2.13, 27.78], [-0.54, 2.56, 49.13], [-8.31, 4.53, 49.12], [-1.21, 4.62, 48.2], [-0.15, 1.41, 48.32], [0.89, 5.26, 47.89], [-5.46, 10.41, 47.89], [-7.57, 6.07, 47.41], [-1.27, 1.03, 47.4], [2.0, 5.69, 47.03], [-5.49, 6.75, 46.81], [-6.13, 8.86, 46.13], [-4.85, 4.65, 46.12], [-3.73, 12.15, 45.96], [-0.83, 3.5, 45.96], [-0.14, 1.41, 45.16], [-1.21, 4.62, 45.08], [-6.63, 6.46, 44.7], [-4.36, 7.06, 44.69], [-0.11, 5.0, 44.19], [-2.32, 4.24, 44.19], [-5.49, 6.76, 43.8], [2.0, 5.69, 43.82], [-5.2, 5.61, 42.93], [-5.78, 7.91, 42.93], [-0.44, 2.56, 42.79], [-8.41, 4.54, 42.79], [-1.21, 4.62, 41.94], [-0.15, 1.41, 41.92], [0.86, 5.4, 41.54], [-5.42, 10.26, 41.54], [-7.56, 5.98, 41.03], [-1.28, 1.12, 41.03], [1.99, 5.69, 40.66], [-5.49, 6.76, 40.64], [-6.27, 8.82, 39.78], [-4.71, 4.7, 39.78], [-3.65, 12.18, 39.64], [-0.92, 3.47, 39.64], [-0.14, 1.41, 38.79], [-1.21, 4.62, 38.77], [-6.63, 6.47, 38.39], [-4.35, 7.05, 38.39], [-0.08, 4.91, 37.88], [-2.35, 4.33, 37.88], [-5.49, 6.76, 37.5], [1.99, 5.69, 37.48], [-5.2, 5.61, 36.63], [-5.78, 7.91, 36.63], [-0.44, 2.56, 36.49], [-8.41, 4.54, 36.49], [-3.39, 11.05, 35.73], [-0.13, 1.42, 35.62], [-5.49, 3.05, 35.26], [-3.35, 4.09, 35.16], [-7.54, 5.99, 34.72], [-1.23, 1.14, 34.67], [-4.44, 3.52, 34.35], [-5.45, 6.74, 34.35], [-6.2, 8.79, 33.41], [-5.0, 4.55, 33.43], [-3.87, 11.77, 33.39], [-0.83, 3.46, 32.75], [0.01, 1.3, 32.55], [-3.48, 11.2, 32.08], [-6.54, 6.51, 31.88], [-4.22, 6.96, 32.17], [-7.29, 3.8, 31.25], [-4.59, 10.52, 31.42], [-5.27, 6.69, 31.15], [-4.83, 3.29, 31.38], [-4.92, 5.47, 30.4], [-5.36, 7.89, 30.29], [-2.67, 8.98, 49.13], [-1.9, 6.67, 49.12], [-3.35, 11.04, 48.2], [-2.28, 7.83, 48.32], [-5.52, 3.13, 47.89], [-3.32, 3.99, 47.89], [-1.15, 8.2, 47.41], [-3.41, 7.45, 47.4], [-4.42, 3.55, 47.03], [0.93, 8.89, 46.81], [-3.99, 2.45, 46.13], [1.57, 6.79, 46.12], [-1.59, 5.74, 45.96], [-2.97, 9.92, 45.96], [-2.28, 7.83, 45.16], [-3.35, 11.04, 45.08], [-0.21, 8.6, 44.7], [2.06, 9.2, 44.69], [-2.24, 11.42, 44.19], [-4.46, 10.65, 44.19], [0.92, 8.9, 43.8], [-4.42, 3.55, 43.82], [1.22, 7.75, 42.93], [0.63, 10.05, 42.93], [-2.58, 8.98, 42.79], [-1.99, 6.68, 42.79], [-3.35, 11.04, 41.94], [-2.28, 7.83, 41.92], [-5.56, 3.26, 41.54], [-3.28, 3.84, 41.54], [-1.15, 8.12, 41.03], [-3.42, 7.54, 41.03], [-4.42, 3.55, 40.66], [0.92, 8.9, 40.64], [-4.13, 2.4, 39.78], [1.7, 6.84, 39.78], [-1.51, 5.77, 39.64], [-3.06, 9.89, 39.64], [-2.28, 7.83, 38.79], [-3.35, 11.04, 38.77], [-0.21, 8.61, 38.39], [2.06, 9.19, 38.39], [-2.22, 11.33, 37.88], [-4.49, 10.75, 37.88], [0.92, 8.9, 37.5], [-4.42, 3.55, 37.48], [1.22, 7.75, 36.63], [0.63, 10.05, 36.63], [-2.58, 8.98, 36.49], [-1.99, 6.68, 36.49], [-1.22, 4.6, 35.74], [-2.27, 7.83, 35.63], [0.82, 5.28, 35.13], [-5.48, 10.27, 35.21], [-1.13, 8.12, 34.73], [-3.38, 7.56, 34.68], [1.98, 5.64, 34.29], [0.99, 8.85, 34.44], [-3.94, 2.42, 33.5], [1.65, 6.78, 33.4], [-1.35, 5.76, 32.29], [-2.34, 10.26, 32.25], [-2.19, 7.85, 32.6], [-1.28, 4.41, 31.7], [-0.05, 8.57, 32.34], [2.19, 9.22, 31.78], [-0.21, 4.43, 30.62], [-2.56, 3.99, 31.12], [0.88, 8.84, 31.23], [1.86, 5.54, 31.12], [0.99, 7.63, 30.39], [0.29, 9.9, 30.39]], "relaxed_positions_A": [[-2.14, 6.43, 6.92], [-4.28, 4.29, 6.87], [-4.28, 4.29, 9.87], [-2.14, 6.42, 9.84], [-2.14, 6.42, 12.85], [-4.28, 4.28, 12.85], [-4.28, 4.28, 15.87], [-2.14, 6.42, 15.87], [-2.14, 6.42, 18.9], [-4.28, 4.28, 18.9], [-4.28, 4.28, 21.92], [-2.14, 6.42, 21.92], [-2.12, 6.43, 24.96], [-4.27, 4.29, 24.95], [-4.28, 4.37, 27.84], [-2.12, 6.47, 27.98], [-2.14, 10.71, 6.92], [-4.28, 8.56, 6.87], [-4.28, 8.56, 9.87], [-2.14, 10.7, 9.84], [-2.14, 10.69, 12.85], [-4.28, 8.56, 12.85], [-4.28, 8.56, 15.87], [-2.14, 10.69, 15.87], [-2.14, 10.69, 18.9], [-4.28, 8.56, 18.9], [-4.28, 8.56, 21.92], [-2.14, 10.69, 21.92], [-2.13, 10.68, 24.97], [-4.26, 8.56, 24.96], [-4.29, 8.52, 27.93], [-2.08, 10.73, 28.04], [-6.41, 6.43, 6.92], [-0.0, 0.01, 6.87], [0.0, 0.01, 9.87], [-6.42, 6.42, 9.84], [-6.42, 6.42, 12.85], [0.0, 0.0, 12.85], [0.0, 0.0, 15.87], [-6.42, 6.42, 15.87], [-6.42, 6.42, 18.9], [0.0, 0.0, 18.9], [0.0, 0.0, 21.92], [-6.42, 6.42, 21.92], [-6.43, 6.42, 24.9], [-4.28, 12.79, 24.96], [-4.25, 12.81, 27.89], [-6.54, 6.37, 27.76], [2.14, 6.43, 6.92], [-0.0, 4.29, 6.87], [0.0, 4.29, 9.87], [2.13, 6.42, 9.84], [2.14, 6.42, 12.85], [0.0, 4.28, 12.85], [0.0, 4.28, 15.87], [2.14, 6.42, 15.87], [2.14, 6.42, 18.9], [0.0, 4.28, 18.9], [0.0, 4.28, 21.92], [2.14, 6.42, 21.92], [2.13, 6.4, 24.97], [-0.02, 4.29, 24.94], [-0.07, 4.22, 27.9], [2.16, 6.25, 27.96], [-2.14, 2.15, 6.92], [-0.0, 8.56, 6.87], [0.0, 8.56, 9.87], [-2.14, 2.14, 9.84], [-2.14, 2.14, 12.85], [0.0, 8.56, 12.85], [0.0, 8.56, 15.87], [-2.14, 2.14, 15.87], [-2.14, 2.14, 18.9], [0.0, 8.56, 18.9], [0.0, 8.56, 21.92], [-2.14, 2.14, 21.92], [-2.14, 2.12, 24.94], [0.01, 8.55, 24.99], [0.05, 8.58, 28.02], [-2.1, 2.13, 27.88], [-0.53, 2.57, 49.11], [-8.31, 4.54, 49.1], [-1.2, 4.63, 48.18], [-0.14, 1.42, 48.3], [0.9, 5.27, 47.87], [-5.45, 10.42, 47.87], [-7.57, 6.07, 47.39], [-1.27, 1.04, 47.39], [2.0, 5.7, 47.01], [-5.49, 6.76, 46.79], [-6.13, 8.87, 46.11], [-4.84, 4.65, 46.1], [-3.73, 12.16, 45.94], [-0.82, 3.51, 45.94], [-0.14, 1.42, 45.14], [-1.21, 4.63, 45.06], [-6.62, 6.47, 44.68], [-4.35, 7.07, 44.67], [-0.1, 5.01, 44.17], [-2.32, 4.24, 44.17], [-5.49, 6.77, 43.78], [2.0, 5.7, 43.8], [-5.2, 5.62, 42.91], [-5.78, 7.91, 42.91], [-0.43, 2.57, 42.77], [-8.4, 4.55, 42.77], [-1.21, 4.63, 41.92], [-0.14, 1.42, 41.9], [0.86, 5.41, 41.52], [-5.42, 10.27, 41.52], [-7.56, 5.98, 41.01], [-1.28, 1.13, 41.01], [2.0, 5.7, 40.64], [-5.49, 6.77, 40.62], [-6.27, 8.83, 39.76], [-4.71, 4.7, 39.76], [-3.64, 12.19, 39.62], [-0.92, 3.48, 39.62], [-0.14, 1.42, 38.77], [-1.21, 4.63, 38.75], [-6.62, 6.48, 38.37], [-4.35, 7.06, 38.37], [-0.07, 4.92, 37.86], [-2.35, 4.34, 37.86], [-5.49, 6.77, 37.48], [2.0, 5.7, 37.46], [-5.2, 5.62, 36.61], [-5.78, 7.91, 36.61], [-0.43, 2.57, 36.47], [-8.4, 4.55, 36.47], [-3.4, 11.05, 35.67], [-0.12, 1.42, 35.59], [-5.52, 3.03, 35.32], [-3.41, 4.07, 35.19], [-7.53, 5.99, 34.7], [-1.24, 1.12, 34.68], [-4.49, 3.49, 34.37], [-5.44, 6.71, 34.29], [-6.19, 8.76, 33.48], [-5.06, 4.51, 33.46], [-3.88, 11.84, 33.46], [-0.87, 3.45, 33.16], [-0.0, 1.34, 32.52], [-3.48, 11.23, 32.16], [-6.54, 6.51, 31.93], [-4.22, 6.92, 32.21], [-7.36, 3.81, 31.29], [-4.57, 10.46, 31.57], [-5.27, 6.68, 31.17], [-4.85, 3.32, 31.35], [-4.93, 5.47, 30.42], [-5.35, 7.89, 30.33], [-2.67, 8.99, 49.11], [-1.89, 6.68, 49.1], [-3.34, 11.04, 48.18], [-2.28, 7.83, 48.3], [-5.52, 3.13, 47.87], [-3.31, 4.0, 47.87], [-1.15, 8.21, 47.39], [-3.41, 7.46, 47.39], [-4.42, 3.56, 47.01], [0.93, 8.9, 46.79], [-3.99, 2.45, 46.11], [1.57, 6.79, 46.1], [-1.59, 5.74, 45.94], [-2.96, 9.93, 45.94], [-2.28, 7.83, 45.14], [-3.35, 11.04, 45.06], [-0.21, 8.6, 44.68], [2.06, 9.21, 44.67], [-2.24, 11.43, 44.17], [-4.45, 10.66, 44.17], [0.93, 8.91, 43.78], [-4.42, 3.56, 43.8], [1.22, 7.76, 42.91], [0.64, 10.05, 42.91], [-2.57, 8.98, 42.77], [-1.99, 6.69, 42.77], [-3.35, 11.04, 41.92], [-2.28, 7.84, 41.9], [-5.56, 3.27, 41.52], [-3.28, 3.85, 41.52], [-1.14, 8.12, 41.01], [-3.42, 7.55, 41.01], [-4.42, 3.56, 40.64], [0.93, 8.9, 40.62], [-4.13, 2.41, 39.76], [1.71, 6.84, 39.76], [-1.5, 5.77, 39.62], [-3.06, 9.89, 39.62], [-2.28, 7.84, 38.77], [-3.35, 11.04, 38.75], [-0.21, 8.62, 38.37], [2.07, 9.2, 38.37], [-2.21, 11.33, 37.86], [-4.49, 10.76, 37.86], [0.93, 8.91, 37.48], [-4.42, 3.56, 37.46], [1.22, 7.76, 36.61], [0.64, 10.05, 36.61], [-2.57, 8.98, 36.47], [-1.99, 6.69, 36.47], [-1.22, 4.59, 35.47], [-2.26, 7.84, 35.6], [0.87, 5.3, 35.22], [-5.45, 10.26, 35.25], [-1.13, 8.15, 34.71], [-3.39, 7.59, 34.67], [2.0, 5.63, 34.32], [1.0, 8.83, 34.35], [-4.0, 2.38, 33.54], [1.66, 6.75, 33.43], [-1.49, 5.73, 32.95], [-2.3, 10.34, 32.37], [-2.23, 7.9, 32.54], [-1.31, 4.48, 32.16], [-0.08, 8.46, 32.31], [2.12, 9.28, 32.02], [-0.24, 4.65, 31.14], [-2.56, 4.07, 31.53], [0.91, 8.87, 31.29], [1.91, 5.58, 30.97], [1.18, 7.74, 30.4], [0.33, 9.96, 30.49]], "largest_force_eV_per_A": 0.114}, "notes_on_the_results": {"warnings": ["r²SCAN all but closes LaP's gap, so its edges are less sure.", "In the slab of CaSO₄, the elements' potentials have shifted from the bulk's by amounts that differ by 0.31 eV, and their mean places its edges.", "The joined cell has rearranged, moving an atom of O in CaSO₄ by 1.4 Å, and another search could end elsewhere."]}, "run_times": ["structure search with the learned potential PET-MAD and D3 (224 atoms): 945 s on 16 vCPUs (AMD EPYC).", "r²SCAN+rVV10 potentials and edges of a bulk crystal in our DFT code, 2 runs (2 to 12 atoms): 5 s each on 16 vCPUs (AMD EPYC).", "HSE06 band edges of a bulk crystal in our DFT code, 2 runs (2 to 12 atoms): 6 to 8 s each on 16 vCPUs (AMD EPYC).", "r²SCAN+rVV10 relaxation of a slab in our DFT code, 3 runs (80 to 224 atoms): 55 to 1,586 s each on 16 vCPUs (AMD EPYC).", "r²SCAN+rVV10 single point of a slab in our DFT code, 3 runs (80 to 224 atoms): 18 to 200 s each on 16 vCPUs (AMD EPYC, Intel Xeon)."]}